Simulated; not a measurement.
{"formula": "CaPt2Al3", "space_group": "P6/mmm", "property": "plasma frequency and Fermi velocity", "method": {"name": "r²SCAN", "program": "The DFT code and BoltzTraP2 26.3.1", "known_error": "In our tests on 28 metals, its plasma frequencies missed the measured ones by 13% in the median and were mostly too high, most of all in the magnets Fe and FeSn, at 1.7 and 2.6 times the measured."}, "notes": ["BoltzTraP2 interpolated the bands from 2560 irreducible k-points. The sums over the Fermi surface are at 300 K, without spin–orbit coupling. The plasma frequency is Drude's, unscreened. All electrons are taken to have one mean free path λ, which isn't calculated. Correlations that make electrons heavier are left out."], "values": {"plasma_frequency_eV": 4.54, "rms_fermi_velocity_1e5_m_per_s": 5.79, "resistivity_times_mean_free_path_1e-16_ohm_m2": 15.6, "lowest_plasma_frequency_eV": 3.51, "highest_plasma_frequency_eV": 6.09, "resistivity_times_mean_free_path_along_best_axis_1e-16_ohm_m2": 10.1, "resistivity_times_mean_free_path_along_worst_axis_1e-16_ohm_m2": 21.5}, "structure": {"cell": {"a": 9.417, "c": 4.175}, "sites": [["Ca", "1a", 0, 0, 0], ["Ca", "2d", "1/3", "2/3", 0.5], ["Pt", "6l", 0.1842, 0.3684, 0], ["Al", "3f", 0.5, 0, 0], ["Al", "6k", 0.3031, 0, 0.5]], "relaxed_in": "r²SCAN", "starting_structure": "a guess, made by putting other elements into another crystal's structure, and relaxing or resizing it with learned potentials"}, "ground_state": {"method": "r²SCAN", "program": "dft", "energy_above_hull_meV_per_atom": 23, "magnetic_order": "none"}, "notes_on_the_results": {"notes": ["The plasma frequency is 3.51 eV in the ab plane and 6.09 along c, with a root mean square of 4.54. On their own k-mesh, these sums have 0.42 states per eV and atom at the Fermi level.", "The resistivity times λ is 21.5 × 10⁻¹⁶ Ω m² in the ab plane and 10.1 along c, with a harmonic mean of 15.6."]}, "run_times": {"this_property": ["r²SCAN single point with band energies, 14 runs (18 atoms, 250 k-points): from 9 s (bands at 168 k-points) to 98 s (bands at 853 k-points) on 16 vCPUs, summing to 8.3 min.", "BoltzTraP2, band interpolation and Boltzmann transport, 6 runs (18 atoms): from 5 s (8 bands, 30 irreducible k-points) to 53 s (9 bands, 2,560 irreducible k-points) on 4 vCPUs (AMD EPYC), summing to 1.7 min.", "Together these used 2.3 vCPU-hours."]}}